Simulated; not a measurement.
{"formula": "LiYAs2O7", "space_group": "C2", "property": "band gap", "method": {"name": "HSE06, without phonons or spin–orbit coupling, but for the values that name the coupling", "program": "dft", "known_error": "In our tests on crystals other than halides to which it gave 4 to 6 eV, HSE06 missed 14 measured band gaps by 0.4 eV on average, nearly always too narrow, and 28 edges of absorption by as much, either way."}, "notes": ["Coordinates of k are in the reciprocal axes of the conventional cell."], "values": {"band_gap_eV": 5.82, "gap_type": "indirect", "valence_top_at": "zone-boundary point k = (0, 0, 0.5)", "conduction_bottom_at": "Γ", "least_direct_gap_eV": 5.92, "least_direct_gap_at": "Γ", "band_gap_with_spin_orbit_eV": 5.82}, "structure": {"cell": {"a": 6.944, "b": 8.991, "c": 4.979, "beta": 103.58}, "sites": [["Li", "2a", 0, 0, 0], ["Y", "2a", 0, 0.3812, 0], ["As", "4c", 0.2181, 0.7083, 0.4094], ["O", "2b", 0, 0.7603, 0.5], ["O", "4c", 0.1168, 0.1923, 0.2876], ["O", "4c", 0.1967, 0.5492, 0.2362], ["O", "4c", 0.2437, 0.8543, 0.2109]], "relaxed_in": "r²SCAN", "starting_structure": "a guess, made by putting other elements into a known structure and scaling its cell"}, "ground_state": {"method": "r²SCAN", "program": "dft", "energy_above_hull_meV_per_atom": 69, "band_gap_eV": 4.58, "magnetic_order": "none"}, "notes_on_the_results": {"notes": ["Spin–orbit coupling doesn't change the gap in r²SCAN on this structure, and so is taken not to change HSE06's."]}, "run_times": {"this_property": ["HSE06 single point with band energies (11 atoms, 36 k-points, bands at 4 k-points): 23 s on 16 vCPUs (Intel Xeon).", "r²SCAN+SOC single point with band energies (11 atoms, 75 k-points, with a search for the band edges over many further k-points): 25 s on 16 vCPUs (Intel Xeon).", "Together these used 13 vCPU-minutes.", "Of these, the runs added for a study of the band edges with spin–orbit coupling (methods run: r²SCAN+SOC) used 6.7 vCPU-minutes.", "A calculation may also rest on runs that weren't added for it."]}}